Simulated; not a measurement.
{"formula": "MgP4", "space_group": "P4_12_12", "property": "effective masses", "method": {"name": "r²SCAN without spin–orbit coupling or phonons, as the bare bands' conductivity masses, averaged over each edge's carriers at 300 K", "program": "The DFT code and BoltzTraP2 26.3.1", "known_error": "In our tests against HSE06 with spin–orbit coupling, r²SCAN's mean masses were 8% off for the electrons of 12 semiconductors and 13% off for the holes of nine, which were mostly too light."}, "notes": ["A carrier's mass is the harmonic mean over directions.", "The distance to the next band is the least at one k-point, among the states within 0.1 eV of the edge.", "Coordinates of k are in the reciprocal axes of the conventional cell.", "The remaining notes are on the crystal's structure and ground state.", "The gap in r²SCAN is typically 20 to 30% too narrow, by our tests."], "structure": {"cell": {"a": 5.135, "c": 14.955}, "sites": [["Mg", "4a", 0.2019, 0.2019, 0], ["P", "8b", -0.0006, 0.0978, 0.6248], ["P", "8b", 0.0843, 0.6836, 0.8003]], "relaxed_in": "r²SCAN", "starting_structure": "a guess, made by putting other elements into another crystal's structure, and relaxing or resizing it with learned potentials"}, "values": {"electron_mass_mₑ": 1.2, "electron_masses_by_direction_mₑ": {"in the ab plane": 1.3, "along c": 1.0}, "electron_density_of_states_mass_mₑ": 3.9, "effective_density_of_conduction_states_at_300_K_per_cm3": 1.9e+20, "conduction_bottom_at": "near k = (0.08, 0.04, 0.25)", "distance_to_the_next_conduction_band_eV": 0.0, "hole_mass_mₑ": 2.2, "hole_masses_by_direction_mₑ": {"in the ab plane": 2.2, "along c": 2.4}, "hole_density_of_states_mass_mₑ": 6.8, "effective_density_of_valence_states_at_300_K_per_cm3": 4.4e+20, "valence_top_at": "Γ", "distance_to_the_next_valence_band_eV": 0.0}, "ground_state": {"method": "r²SCAN", "program": "dft", "energy_above_hull_meV_per_atom": 0, "magnetic_order": "none"}, "run_times": {"this_property": ["r²SCAN single point with band energies, 2 runs (20 atoms, 32 k-points): 14 s (bands at 2 k-points) and 21 s (bands at 24 k-points) on 4 vCPUs (AMD EPYC).", "r²SCAN single point with band energies, 5 runs (20 atoms, 32 k-points): from 25 s (bands at 119 k-points) to 58 s (bands at 320 k-points) on 16 vCPUs (AMD EPYC), summing to 3.2 min.", "BoltzTraP2, band interpolation and Boltzmann transport (20 atoms, 11 bands, 605 irreducible k-points): 9 s on 4 vCPUs (Intel Xeon).", "Together these used 54 vCPU-minutes."]}}